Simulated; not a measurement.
{"formula": "ScAuIn", "space_group": "P-62c", "property": "orbital make-up of the electronic states", "method": {"name": "r²SCAN, with Löwdin's projections of the states", "program": "our DFT code", "known_error": "In our tests on 61 crystals, our DFT code and VASP agreed within 0.05 eV on a centre and 1 point on a share nine times in ten, but another choice of orbitals often changes a share by 10 to 60% of itself, and typically moves a centre by 0.1 eV, or by 0.3 for an early metal's d and 0.7 for a metal's p."}, "notes": ["Our DFT code projects the states on free atoms' orbitals, made orthogonal by Löwdin's method, and our own script averages over energy, so counts and shares are approximate.", "A shell's centre is the mean energy of the middle 80% of its filled states, over all its element's atoms, and its marks are the means around their 10% and 90% points. Its count includes its share of the bonds, so a formally empty shell has one too.", "Energies are from the Fermi level, and states are counted down to −12 eV, or −17 for Sc 3d, In 5s and In 5p. A shell may have gaps between its marks, so its centre is a mean and needn't be a level. Weight in a distant band can pull a mark far out, and the centre too.", "Densities of states are of both spins, and are converged to about 5%, except beside narrow peaks and in dips. Those at the Fermi level are averaged over about 0.1 eV, so beside a steep edge they take in its tail.", "The rest of the states lies in shells that aren't named, such as most elements' outer s, or in no orbital, as between the atoms. Most metals' empty p shells aren't projected on, so their neighbours' counts and shares take in part of that weight.", "The d shell of Sc is wide enough to take in part of the neighbours' states, so its weight in the filled states and at the Fermi level can be too high.", "These states are calculated without spin–orbit coupling, which would split Au 5d and In 5p."], "caution": "The crystal's structure or ground state is in some doubt; see the notes after the results.", "structure": {"cell": {"a": 7.636, "c": 7.262}, "sites": [["Sc", "6h", 0.0166, 0.4038, 0.25], ["Au", "2b", 0, 0, 0.25], ["Au", "4f", "1/3", "2/3", 0.5338], ["In", "6g", 0.7247, 0, 0]], "relaxed_in": "r²SCAN", "starting_structure": "a guess, made by putting other elements into another crystal's structure, and relaxing or resizing it with learned potentials"}, "values": {"filled_shells": {"Sc 3d": {"electrons_per_atom": 1.8, "centre_eV": -2.01, "lower_mark_eV": -5.9, "upper_mark_eV": -0.3}, "Au 5d": {"electrons_per_atom": 9.5, "centre_eV": -5.31, "lower_mark_eV": -6.1, "upper_mark_eV": -4.2}, "In 5s": {"electrons_per_atom": 1.2, "centre_eV": -6.13, "lower_mark_eV": -8.6, "upper_mark_eV": -2.2}, "In 5p": {"electrons_per_atom": 2.6, "centre_eV": -3.0, "lower_mark_eV": -6.7, "upper_mark_eV": -0.6}}, "states_at_the_fermi_level_per_eV_per_atom": 0.28, "mean_states_per_eV_per_atom_in_ranges_from_the_fermi_level": {"−1.5 to 0 eV": 0.52, "−0.3 to 0 eV": 0.39, "0 to 0.3 eV": 0.18, "0 to 1.5 eV": 0.67}, "shares_at_the_fermi_level_percent": {"Sc 3d": 58, "In 5p": 22, "Au 5d": 5, "In 5s": 2, "the rest": 13}, "states_at_the_fermi_level_per_eV_per_atom_of_its_element": {"Sc 3d": 0.49, "Au 5d": 0.042, "In 5s": 0.018, "In 5p": 0.19}}, "ground_state": {"method": "r²SCAN", "program": "our DFT code", "energy_above_hull_meV_per_atom": 0, "magnetic_order": "none"}, "notes_on_the_results": {"notes": ["Within 1.5 eV of the Fermi level the density of states, per eV and atom and averaged over about 0.1 eV, is highest (1.16) at +1.15 eV. Within 1.5 eV of the Fermi level it is lowest (0.13) at +0.25 eV.", "The remaining notes are on the crystal's structure and ground state.", "Learned potentials relaxed some other structures of this formula and put them higher, and DFT didn't calculate them, so one may still be lower."]}, "run_times": {"this_property": ["Our DFT code, r²SCAN single point with density of states (18 atoms, 180 k-points, 900-point k-mesh for the density of states): 55 s on 16 vCPUs (AMD EPYC)."]}}